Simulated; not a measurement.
{"property": "how strain changes a point defect's energies", "host": "α-quartz", "formula": "SiO2", "defect": "Mg on a site of Si paired with Mg on a site of Si", "symbol": "Mg_Si–Mg_Si", "method": "Plane-wave PAW DFT, in a supercell of 144 sites with one k-point away from Γ, Gaussian smearing of 0.01 eV and no symmetry, at 0 K and without vibrations, dispersion or spin–orbit coupling. Each charge starts from its own lowest site, structure and spin, which a search of many sites, rebonded shapes and random moves had found in r²SCAN and HSE06, without strain and with an older build. HSE06 relaxed the atoms to 0.005 eV/Å without strain, and to 0.01 at each strain of the series. DD-r²SCAN, r²SCAN and HSEsol each moved the atoms again, without strain. Each method has its own lattice and elastic constants, and its cutoff's middle is 510 eV in HSE06, 570 eV in DD-r²SCAN, 570 eV in r²SCAN and 570 eV in HSEsol. DD-r²SCAN is a dielectric-dependent global hybrid on r²SCAN, whose 41.7% of exact exchange is the inverse of r²SCAN's optical permittivity. G₀W₀ gives only the slope of the host's gap, on r²SCAN's orbitals and lattice and among 4×4×2 k-points, and warned that its gap or screening isn't converged. Each relaxed cell was searched for lower electronic states, with an open shell's net spin held. A strained one starts from the unstrained structure and magnetic order, so another form may come lower under strain. Dipoles come from the stress less the perfect supercell's, averaged over the defect's own symmetry. Charged formation energies have Kumagai and Oba's correction, with r²SCAN's static permittivity and its slope in the strain. Their dipoles take the band edge's own slope, in place of the program's estimated offset.", "known_error": "Against measurements, and as a share of their mean size, HSE06 missed the volumes of 12 dopants in Si, Ge, GaAs and diamond by 20% on average, the pressure shifts of 16 levels in Si, Ge, GaAs and InP by 19%, and the traceless dipoles of 6 defects in Si and diamond by 26%, with every clear sign right. Most of those levels' shifts are largely the band's own. No other host was checked, and so no oxide or nitride.", "definitions": "Strain and stress are positive in tension. The conventional cell's a lies along x and its b in the plane of x and y, and tensors are listed as xx, yy, zz, yz, xz and xy. The elastic dipole is minus the formation energy's slope in the strain, with the atoms' chemical potentials fixed. The relaxation volume is that energy's slope in the pressure, where 1 Å³ is 6.24 meV/GPa. It's the crystal's change of volume at a fixed number of sites. An atom's listed neighbours are only its nearest, and may leave out bonds that are over about a tenth longer. A charged defect's values depend on where its electrons go, and have the Fermi level tied to the valence band's top unless they name the conduction band. Where a strain splits either edge, dipoles and slopes take its mean, while the series takes the highest valence state and the lowest conduction one. Under biaxial strain the crystal is a film on the named plane with a free face, and under uniaxial stress a bar along the named direction with free sides, both by linear elasticity. Slopes are for the printed orientation under each equivalent plane or direction. The series takes at each sign the one that lowers the energy most, as if the defect could turn. Each charge is oriented and turned by itself, so the difference of two charges' printed slopes needn't be a level's. The values hold only for the printed form and its copies under the host's symmetry. Any form on an unlike site or along an unlike bond wasn't strained, though it can lie close in energy and have slopes of the other sign.", "notes": ["In this host relaxation volumes, and the slopes that follow from them, can depend on the supercell's size. In r²SCAN a larger supercell changed 5 of 14 tested states' relaxation volumes in this host by 12 to 26%.", "A charged state's volume from the pressure series' energies is rough in this host. A level that involves a strongly relaxed state can depend on the cell. ", "By the search it can also take the charge -4 and -3, at which it wasn't strained.", "All the methods share a supercell and k-point that needn't have the host's symmetry. Where an unpaired electron has nearly equal orbitals to choose from, that can pick one or turn the dipole.", "In HSE06 even the far atoms around the charge 0 moved by a mean 0.11 Å, so its dipole probably depends on the supercell.", "The series has no value for the charge 0 at a biaxial strain of +2%, since the whole supercell distorted, so the strained host may not be stable around it.", "r²SCAN has no value for the charge -1, since an atom moved 0.61 Å from HSE06's structure.", "In HSE06 even the far atoms around the charge -1 moved by a mean 0.12 Å, so its dipole probably depends on the supercell.", "At a biaxial strain of -2% in HSE06, the charge -1 may have changed its form, as an atom moved 0.52 Å.", "DD-r²SCAN has no value for the charge -2, since an atom moved 0.82 Å from HSE06's structure.", "r²SCAN has no value for the charge -2, since an atom moved 0.82 Å from HSE06's structure.", "HSEsol has no value for the charge -2, since an atom moved 0.90 Å from HSE06's structure.", "In HSE06 an atom of the charge -2 moved 0.8 Å from the structure that the search had found.", "At a biaxial strain of -2% in HSE06, the charge -2 may have changed its form, as an atom moved 0.88 Å and its energy is 43 meV lower than the stresses account for.", "At a uniaxial strain of -1% in HSE06, the charge -2 may have changed its form, as an atom moved 0.87 Å and its energy is 20 meV higher than the stresses account for."], "host_crystal": {"space_group": "P3_221", "a_b_c_Å": {"HSE06": [4.982, 4.982, 5.467], "DD-r²SCAN": [4.904, 4.904, 5.392], "r²SCAN": [4.919, 4.919, 5.416], "HSEsol": [4.932, 4.932, 5.418]}, "volume_per_atom_Å3": {"HSE06": 13.06, "DD-r²SCAN": 12.48, "r²SCAN": 12.61, "HSEsol": 12.68}, "bulk_modulus_GPa": {"HSE06": 32, "DD-r²SCAN": 36, "r²SCAN": 38, "HSEsol": 31}, "elastic_constants_in_HSE06_GPa": {"C11": 87, "C12": -3, "C13": 7, "C14": 20, "C24": -20, "C33": 94, "C44": 55, "C56": 20, "C66": 45}, "band_gap_eV": {"HSE06": 7.7, "DD-r²SCAN": 10.63, "r²SCAN": 6.61, "HSEsol": 7.73}, "gap_under_pressure_meV_per_GPa": {"HSE06": 105.0, "DD-r²SCAN": 129.0, "r²SCAN": 93.1, "HSEsol": 104.0, "G₀W₀": 77.2}, "dipole_to_add_per_unit_charge_for_the_conduction_band_in_HSE06_eV": [3.5, 3.5, 3.0, 0.0, 0.0, 0.0]}, "states": [{"charge": 0, "net_spin_μB": 0, "structure_in_HSE06": {"point_group_within_0.1_Å": "1", "in_words": "One Mg lies between the sites, with 3 O at 1.88 to 1.97 Å and 1 O at 2.18 Å. One Mg lies between the sites, with 3 O at 1.86 to 2.01 Å. One O lies between the sites, with 2 O at 1.39 to 1.45 Å. A site of Si, which in the perfect crystal has 4 neighbours at a mean 1.61 Å, is empty, with 2 O at 1.39 to 1.51 Å and 1 O at 1.74 Å from its middle. A site of Si, which in the perfect crystal has 4 neighbours at a mean 1.61 Å, is empty, with 1 O at 1.46 Å and 2 O at 1.77 to 1.78 Å from its middle. In all, the count of empty sites is 3, and that of guests and atoms off their own sites 3. The host's other largest moves are O by 0.63 Å, O by 0.63 Å, O by 0.60 Å and O by 0.60 Å.", "nearest_atoms_Å": ["Mg 2.11 0.84 -1.59", "O -2.08 -1.31 0.47", "Mg 0.06 0.79 0.36", "O -1.66 -1.29 1.79", "O -2.27 0.06 0.03", "O 2.05 0.50 0.35", "O -0.77 1.42 1.90", "O 1.46 -0.82 -2.16", "O 0.38 1.70 -1.34", "O 3.65 0.99 -3.13", "O 1.03 3.26 2.18", "O 4.59 -0.09 0.01"]}, "Bader_charges_and_volumes_in_HSE06": "Mg +1.76 e and 5.4 Å³; Mg +1.78 e and 6.2 Å³; O -0.07 e and 11.2 Å³; the perfect host's O -1.68 e and 18.2 Å³; the perfect host's Si +3.35 e and 2.7 Å³", "elastic_dipole_eV": {"HSE06": [-1.0, 9.4, 4.3, 3.3, 1.5, 2.7], "DD-r²SCAN": [-1.5, 10.4, 5.7, 2.8, 3.4, 2.4], "r²SCAN": [-1.6, 9.1, 6.0, 2.6, 4.1, 1.3], "HSEsol": [-1.6, 9.4, 5.0, 2.6, 2.8, 2.4]}, "relaxation_volume_Å3": {"HSE06": 21.1, "DD-r²SCAN": 21.3, "r²SCAN": 18.2, "HSEsol": 21.8}, "slopes_of_the_formation_energy": {"meV_per_%_of_biaxial_strain": {"(0 0 1)": {"HSE06": -77, "DD-r²SCAN": -79, "r²SCAN": -60, "HSEsol": -72}}, "meV_per_%_of_strain_under_uniaxial_stress": {"[1 0 0]": {"HSE06": 30, "DD-r²SCAN": 46, "r²SCAN": 47, "HSEsol": 40}, "[1 1 0]": {"HSE06": -90, "DD-r²SCAN": -85, "r²SCAN": -62, "HSEsol": -82}, "[0 1 0]": {"HSE06": -51, "DD-r²SCAN": -63, "r²SCAN": -60, "HSEsol": -55}}}}, {"charge": -1, "net_spin_μB": 1, "structure_in_HSE06": {"point_group_within_0.04_Å": "1", "in_words": "One Mg lies between the sites, with 3 O at 1.83 to 1.93 Å and 1 O at 2.24 Å. One Mg lies between the sites, with 2 O at 1.84 Å and 1 O at 2.01 Å. One O has 1 O at 1.31 Å and 1 Si at 1.70 Å, and lies 0.50 Å from a site of O, which in the perfect crystal has 2 neighbours at a mean 1.61 Å. A site of Si, which in the perfect crystal has 4 neighbours at a mean 1.61 Å, is empty, with 1 O at 1.50 Å and 1 O at 1.99 Å from its middle. A site of Si, which in the perfect crystal has 4 neighbours at a mean 1.61 Å, is empty, with 3 O at 1.70 to 1.93 Å from its middle. A site of O, which in the perfect crystal has 2 neighbours at a mean 1.61 Å, is empty, with 1 Si at 1.76 Å from its middle. In all, the count of empty sites is 4, and that of guests and atoms off their own sites 5. The host's other largest moves are O by 0.65 Å, O by 0.48 Å, O by 0.46 Å and O by 0.41 Å. The largest moments, in μB, are 0.64 on O and 0.30 on O.", "nearest_atoms_Å": ["O -1.74 -1.15 1.12", "Mg 2.40 0.59 -2.38", "O -0.77 -1.63 0.39", "Mg -0.30 0.40 -0.63", "O -0.09 1.00 1.10", "Si 0.33 2.09 2.11", "Si -2.51 -2.20 2.21", "O 0.68 1.40 -2.07", "O 1.78 -1.10 -2.91", "O 3.22 0.51 -0.74", "O -2.01 0.40 -1.30", "O 4.02 0.89 -3.88", "O 1.35 3.16 1.43", "O 1.63 5.70 1.18"]}, "Bader_charges_and_volumes_in_HSE06": "Mg +1.76 e and 5.3 Å³; Mg +1.77 e and 5.9 Å³; O -0.66 e and 13.6 Å³", "elastic_dipole_eV": {"HSE06": [10.7, 6.5, 3.5, 5.5, 5.1, 0.5], "DD-r²SCAN": [9.7, 6.7, 2.1, 5.2, 6.0, 0.7], "HSEsol": [9.5, 6.1, 2.4, 5.2, 5.5, 0.6]}, "relaxation_volume_Å3": {"HSE06": 35.8, "DD-r²SCAN": 28.9, "HSEsol": 32.5}, "relaxation_volume_with_the_Fermi_level_at_the_conduction_band_Å3": {"HSE06": 19.0, "DD-r²SCAN": 8.2, "HSEsol": 15.8}, "slopes_of_the_formation_energy": {"meV_per_%_of_biaxial_strain": {"(0 0 1)": {"HSE06": -167, "DD-r²SCAN": -160, "HSEsol": -154}}, "meV_per_%_of_strain_under_uniaxial_stress": {"[1 0 0]": {"HSE06": -81, "DD-r²SCAN": -64, "HSEsol": -66}, "[1 1 0]": {"HSE06": -67, "DD-r²SCAN": -56, "HSEsol": -56}, "[0 1 0]": {"HSE06": -92, "DD-r²SCAN": -85, "HSEsol": -83}}}}, {"charge": -2, "net_spin_μB": 0, "structure_in_HSE06": {"point_group_within_0.1_Å": "1", "in_words": "One Mg has 4 O at 1.82 to 1.99 Å, and lies 0.37 Å from a site of Si, which in the perfect crystal has 4 neighbours at a mean 1.61 Å. One Mg has 3 O at 1.86 to 1.91 Å and 1 O at 2.13 Å, and lies 0.31 Å from a site of Si, which in the perfect crystal has 4 neighbours at a mean 1.61 Å. One O lies between the sites, with 1 O at 1.48 Å, 1 Si at 1.66 Å and 1 Mg at 1.99 Å. A site of O, which in the perfect crystal has 2 neighbours at a mean 1.61 Å, is empty, with 1 Si at 1.66 Å and 1 Mg at 1.91 Å from its middle. A site of O, which in the perfect crystal has 2 neighbours at a mean 1.61 Å, is empty, with 1 Mg at 1.42 Å and 1 Mg at 1.79 Å from its middle. In all, the count of empty sites is 2, and that of guests and atoms off their own sites 4. The host's other largest moves are O by 0.55 Å, O by 0.52 Å, O by 0.46 Å and O by 0.45 Å.", "nearest_atoms_Å": ["Mg 0.04 -0.24 1.37", "O 1.09 -0.42 -0.30", "Mg -2.06 0.15 -0.88", "O -0.02 0.55 -0.42", "Si 2.55 0.05 -0.95", "O 0.34 1.00 2.66", "O -0.52 -1.96 1.63", "O -2.14 -1.15 -2.21", "O -2.62 1.86 -1.43", "O -3.19 -0.35 0.57", "O 3.70 0.22 0.16"]}, "Bader_charges_and_volumes_in_HSE06": "Mg +1.75 e and 5.5 Å³; Mg +1.75 e and 5.2 Å³; O -1.00 e and 15.4 Å³", "elastic_dipole_eV": {"HSE06": [-4.4, 11.6, 10.3, -5.4, -3.1, -0.3]}, "relaxation_volume_Å3": {"HSE06": 27.8}, "relaxation_volume_with_the_Fermi_level_at_the_conduction_band_Å3": {"HSE06": -5.9}, "slopes_of_the_formation_energy": {"meV_per_%_of_biaxial_strain": {"(0 0 1)": {"HSE06": -58}}, "meV_per_%_of_strain_under_uniaxial_stress": {"[1 0 0]": {"HSE06": 35}, "[1 1 0]": {"HSE06": -67}, "[0 1 0]": {"HSE06": -52}}}}], "levels": [{"transition": "(0/-1)", "above_the_valence_band_eV": {"HSE06": 2.94, "DD-r²SCAN": 4.45, "HSEsol": 3.16}, "growth_of_its_distance_from_the_valence_band_meV_per_GPa": {"HSE06": 92, "DD-r²SCAN": 47, "HSEsol": 67}, "growth_of_its_distance_from_the_conduction_band_meV_per_GPa": {"HSE06": 13, "DD-r²SCAN": 82, "HSEsol": 37}}, {"transition": "(-1/-2)", "above_the_valence_band_eV": {"HSE06": 4.22}, "growth_of_its_distance_from_the_valence_band_meV_per_GPa": {"HSE06": -50}, "growth_of_its_distance_from_the_conduction_band_meV_per_GPa": {"HSE06": 155}}], "agreement_of_the_methods": "Each of the defect's volumes and slopes has 1 to 4 methods. Of the 13 that aren't close to zero, they agree on every sign, and their range is a median 21% of the largest size. They agree on the order of the charges' volumes.", "series_in_HSE06": {"hydrostatic_pressure": {"volume_change_%": [-1.5, 0.0, 1.5], "pressure_GPa": [0.52, 0.0, -0.45], "band_gap_eV": [7.754, 7.702, 7.649], "charge_0": {"change_in_formation_energy_meV": [63, 0, -62], "mean_distance_from_Mg_to_its_3_nearest_O_Å": [1.939, 1.937, 1.933]}, "charge_-1": {"change_in_formation_energy_meV": [108, 0, -112], "mean_distance_from_Mg_to_its_3_nearest_O_Å": [1.887, 1.887, 1.887]}, "charge_-2": {"change_in_formation_energy_meV": [85, 0, -88], "mean_distance_from_Mg_to_its_4_nearest_O_Å": [1.898, 1.898, 1.898], "mean_distance_from_Mg_to_its_3_nearest_O_Å": [1.882, 1.883, 1.884]}, "(0/-1)_above_the_valence_band_eV": [2.98, 2.936, 2.886], "(-1/-2)_above_the_valence_band_eV": [4.199, 4.222, 4.246]}, "biaxial_strain_on_(0 0 1)": {"strain_%": [-2.0, -1.0, 0.0, 1.0, 2.0], "stress_GPa": [-1.82, -0.88, 0.0, 0.78, 1.53], "volume_change_per_unit_strain": 1.85, "band_gap_eV": [7.834, 7.768, 7.702, 7.633, 7.55], "rise_of_the_valence_top_beyond_its_mean_slope_meV": [-1, -1, 0, 4, 21], "charge_0": {"change_in_formation_energy_meV": [126, 70, 0, -87, null], "mean_distance_from_Mg_to_its_3_nearest_O_Å": [1.945, 1.941, 1.937, 1.93, null]}, "charge_-1": {"change_in_formation_energy_meV": [306, 166, 0, -176, -364], "mean_distance_from_Mg_to_its_3_nearest_O_Å": [1.898, 1.889, 1.887, 1.887, 1.887]}, "charge_-2": {"change_in_formation_energy_meV": [33, 52, 0, -69, -171], "mean_distance_from_Mg_to_its_4_nearest_O_Å": [2.01, 1.907, 1.898, 1.898, 1.898], "mean_distance_from_Mg_to_its_3_nearest_O_Å": [1.89, 1.88, 1.883, 1.885, 1.884]}, "(0/-1)_above_the_valence_band_eV": [3.116, 3.032, 2.936, 2.847, null], "(-1/-2)_above_the_valence_band_eV": [3.949, 4.109, 4.222, 4.329, 4.415]}, "uniaxial_stress_along_[1 0 0]_unless_another_is_named": {"strain_%": [-1.0, 0.0, 1.0], "stress_GPa": [-0.8, 0.0, 0.8], "volume_change_per_unit_strain": 0.89, "band_gap_eV": [7.733, 7.702, 7.657], "rise_of_the_valence_top_beyond_its_mean_slope_meV": [0, 0, 13], "charge_0": {"direction": ["[1 0 0]", null, "[1 1 0]"], "change_in_formation_energy_meV": [-41, 0, -93], "mean_distance_from_Mg_to_its_3_nearest_O_Å": [1.939, 1.937, 1.935]}, "charge_-1": {"direction": ["[1 1 0]", null, "[0 1 0]"], "change_in_formation_energy_meV": [67, 0, -105], "mean_distance_from_Mg_to_its_3_nearest_O_Å": [1.889, 1.887, 1.887]}, "charge_-2": {"direction": ["[1 0 0]", null, "[1 1 0]"], "change_in_formation_energy_meV": [-45, 0, -96], "mean_distance_from_Mg_to_its_4_nearest_O_Å": [2.027, 1.898, 1.899], "mean_distance_from_Mg_to_its_3_nearest_O_Å": [1.894, 1.883, 1.884]}, "(0/-1)_above_the_valence_band_eV": [3.044, 2.936, 2.924], "(-1/-2)_above_the_valence_band_eV": [4.11, 4.222, 4.231]}}, "run_times": ["HSE06 relaxation and search for lower states of the perfect supercell, in the DFT code (144 atoms): 24 s on one H200.", "HSE06 relaxation and search for lower states, in the DFT code, 4 runs (144 atoms): 25 to 54 s each on one H100.", "HSE06 relaxations and searches for lower states under strain of the perfect supercell, in the DFT code, 2 runs (144 atoms): 36 to 37 s each on one H100.", "HSE06 relaxations and searches for lower states under strain of the perfect supercell, in the DFT code, 3 runs (144 atoms): 38 to 68 s each on one H200.", "HSE06 relaxations and searches for lower states under strain, in the DFT code, 3 runs (144 atoms): 164 to 179 s each on one H100.", "DD-r²SCAN relaxation and search for lower states of the perfect supercell, in the DFT code (144 atoms): 47 s on one H200.", "DD-r²SCAN relaxation and search for lower states, in the DFT code, 3 runs (144 atoms): 40 to 65 s each on one H100.", "r²SCAN relaxation and search for lower states of the perfect supercell, in the DFT code (144 atoms): 97 s on 8 vCPUs (AMD EPYC).", "r²SCAN relaxation and search for lower states, in the DFT code, 3 runs (144 atoms): 171 to 303 s each on 8 vCPUs (AMD EPYC 9755).", "HSEsol relaxation and search for lower states of the perfect supercell, in the DFT code (144 atoms): 46 s on one H200.", "HSEsol relaxation and search for lower states, in the DFT code, 3 runs (144 atoms): 39 to 43 s each on one H100."]}